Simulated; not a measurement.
{"formula": "Rb3LiSi4", "space_group": "Pnma", "property": "band gap", "method": {"name": "HSE06, without phonons or spin–orbit coupling, but for the values that name the coupling", "program": "dft", "known_error": "In our tests on 150 semiconductors to which it gave 1 to 4 eV, HSE06 missed the measured gap by 0.3 eV on average, and was up to about 1 eV too narrow in ionic ones."}, "structure": {"cell": {"a": 7.875, "b": 9.907, "c": 12.775}, "sites": [["Rb", "4c", 0.1486, 0.25, 0.4006], ["Rb", "8d", 0.1508, 0.0543, 0.6941], ["Li", "4a", 0, 0, 0], ["Si", "4c", 0.0108, 0.25, 0.9205], ["Si", "4c", 0.1339, 0.25, 0.0954], ["Si", "8d", 0.2259, 0.6308, 0.4533]], "relaxed_in": "r²SCAN", "starting_structure": "a guess, made by putting other elements into another crystal's structure, and relaxing or resizing it with learned potentials"}, "values": {"band_gap_eV": 1.96, "gap_type": "direct", "valence_top_at": "Γ", "conduction_bottom_at": "Γ", "least_direct_gap_eV": 1.96, "band_gap_with_spin_orbit_eV": 1.96}, "ground_state": {"method": "r²SCAN", "program": "dft", "energy_above_hull_meV_per_atom": 0, "band_gap_eV": 1.77, "magnetic_order": "none"}, "notes_on_the_results": {"notes": ["Spin–orbit coupling doesn't change the gap in r²SCAN on this structure, and so is taken not to change HSE06's."]}, "run_times": {"this_property": ["HSE06 single point with band energies (32 atoms, 8 k-points, bands at 6 k-points): 58 s on 32 vCPUs (Intel Xeon).", "r²SCAN+SOC single point with band energies (32 atoms, 12 k-points, with a search for the band edges over many further k-points): 40 s on 16 vCPUs (Intel Xeon).", "Together these used 42 vCPU-minutes.", "Of these, the runs added for a study of the band edges with spin–orbit coupling (methods run: r²SCAN+SOC) used 11 vCPU-minutes.", "A calculation may also rest on runs that weren't added for it."]}}